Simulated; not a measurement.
{"subject": "Diffusion of O as an interstitial along the Σ5 (310)[001] symmetric tilt boundary of CuAl2 (θ phase)", "series": ["Interstitials diffusing along the Σ5 (310)[001] symmetric tilt boundary of CuAl2 (θ phase), in which the moving element changes", "Diffusion of O as an interstitial along grain boundaries of CuAl2 (θ phase), in which the boundary changes"], "method": "Plane-wave PAW r²SCAN, at a cutoff of 540 eV, with no spin–orbit coupling, zero-point energy, tunnelling or entropy. The periodic cell has 168 sites and one defect, 9.6 Å from its images. Its size is fixed, as are the atoms at its second boundary, 13.4 Å away. The perfect crystal's cell has 96 sites, and meshes that are about as dense. A learned potential proposed the defect's forms and the hops between them, some of several atoms at once, within about 4.5 Å of the boundary. An optimiser of ours then relaxed on r²SCAN's forces the forms that might be lowest, and the forms and saddles of the lowest routes, aiming at 0.03 eV/Å, on 4 k-points and with a Gaussian smearing of 0.25 eV. Those runs had no spin. Hops in which atoms pass from site to site in a ring round the cell, or that take an antisite about half its width from the rest of the defect, were left out. Each relaxed hop was traced from end to end, in steps that move no atom by more than about 1 Å, so a short one may have no points but its ends and its top. No frequencies were calculated. Each energy is a single point on 23 k-points, with a search for lower electronic states, extrapolated from a smearing of 0.15 eV. There the program solves a few k-points and interpolates to the rest, and the search's trials take a coarser mesh. The other methods are such single points on r²SCAN's deciding structures, on 23 k-points, scaled to their own volume of CuAl2: PBEsol (510 eV, lengths × 1.0011) and RPBE (510 eV, lengths × 1.0199). Lengths, charges and moments are r²SCAN's. A route is a chain of hops that carries O on without end, at least partly along the named direction, and its migration barrier is its highest point over that defect's lowest form. Each migration barrier counts from the lowest state in its own cell, so where the boundary binds the mover it can have a higher one than the crystal and still carry more.", "known_errors": "In random cases without a gap, a second search, twice as hard and on another potential, changed the easiest direction's value by 0.03 eV on average (2% of the mean value), and by over 0.1 eV in 4 of 32, and the other direction's by 0.02 eV on average (1% of the mean value), and by over 0.1 eV in 3 of 32. In tests, mostly of metals' grain boundaries, a new search in a cell of about twice the area changed the easiest direction's value by 0.15 eV on average (8% of the mean value), and by over 0.1 eV in 7 of 12, and the other direction's by 0.13 eV on average (6% of the mean value), and by over 0.1 eV in 3 of 11. One ordered boundary or interface at 0 K isn't a real one, which is more disordered and has many routes.", "lab_check": "Too few measurements could be compared to pass or fail our migration barriers in conducting compounds. The mean error of r²SCAN was 1.56 eV for 3 loosely measured activation energies of guests in films of TiN (205% of their size, with all of ours too high). Such measurements disagree widely, and a film may have open gaps between its grains.", "clean_boundary": {"method": "r²SCAN", "crystal": "θ phase", "sigma": 5, "disorientation_deg": 36.87, "energy_J_m2": 0.273, "excess_volume_A": 0.07, "work_of_separation_J_m2": 2.49, "roomiest_hole_radius_A": 1.96, "roomiest_hole_radius_in_the_bulk_A": 1.85, "repeat_in_coincidence_cells": 1, "found_by": "A search of 829 trials on interatomic potentials, ranked by the learned PET-MAD, varied the grains' slide, the boundary's number of atoms and its repeat, at the crystal's composition. r²SCAN relaxed the lowest candidates, and this is the lowest of those that ended soundly, or the simplest that ties with it."}, "in_the_perfect_crystal": [{"defect": "O as an interstitial", "searched": {"PET-MAD": {"starts": 27, "forms": 2, "paths": 23}, "r²SCAN": {"forms": 1, "paths": 1}}, "forms": [{"form": "A", "O": {"neighbours_A": {"Al": [1.92, 1.92, 1.92, 1.92]}, "next_atom_beyond_those_A": 3.07, "Voronoi_volume_A3": 10.5}, "over_the_lowest_form_eV": {"r²SCAN": 0.0}}], "main_hops": [{"hop": 1, "between_forms": ["A", "A"], "atoms_that_move_A": [["O", 2.4]], "O_at_the_top": {"neighbours_A": {"Al": [1.76, 1.76, 1.98]}, "next_atom_beyond_those_A": 2.66, "Voronoi_volume_A3": 10.8, "Bader_charge_e": -1.82}, "top_over_its_two_ends_eV": {"r²SCAN": [1.36, 1.36]}, "top_over_the_lowest_form_eV": {"r²SCAN": 1.36}}], "lowest_route_in_any_direction": {"hops_in_a_repeat": 2, "repeat_A": 4.8, "highest_hop": 1, "migration_barrier_eV": {"r²SCAN": 1.36, "PBEsol": 1.18, "RPBE": 1.07}}}], "at_the_boundary": [{"defect": "O as an interstitial", "searched": {"PET-MAD": {"starts": 212, "forms": 29, "paths": 517}, "r²SCAN": {"forms": 14, "paths": 14, "further_tops_looked_at": 37}}, "forms": [{"form": "A", "O": {"height_A": 2.82, "neighbours_A": {"Al": [1.9, 1.91, 1.91, 1.93]}, "next_atom_beyond_those_A": 3.04, "Voronoi_volume_A3": 10.6}, "over_the_lowest_form_eV": {"r²SCAN": 0.0}}, {"form": "B", "O": {"height_A": 2.82, "neighbours_A": {"Al": [1.9, 1.9, 1.91, 1.93]}, "next_atom_beyond_those_A": 3.04, "Voronoi_volume_A3": 10.6}, "over_the_lowest_form_eV": {"r²SCAN": 0.01}}, {"form": "C", "O": {"height_A": 0.0, "neighbours_A": {"Al": [1.8, 1.92, 1.92, 2.12]}, "next_atom_beyond_those_A": 3.0, "Voronoi_volume_A3": 11.1}, "over_the_lowest_form_eV": {"r²SCAN": 0.21}}, {"form": "D", "O": {"height_A": 0.97, "neighbours_A": {"Al": [1.88, 1.92, 1.93, 1.94]}, "next_atom_beyond_those_A": 3.08, "Voronoi_volume_A3": 10.7}, "over_the_lowest_form_eV": {"r²SCAN": 0.52}}, {"form": "E", "O": {"height_A": 0.98, "neighbours_A": {"Al": [1.88, 1.91, 1.93, 1.94]}, "next_atom_beyond_those_A": 3.08, "Voronoi_volume_A3": 10.6}, "over_the_lowest_form_eV": {"r²SCAN": 0.55}}, {"form": "F", "O": {"height_A": 0.66, "neighbours_A": {"Al": [1.85, 1.89, 1.97, 1.98]}, "next_atom_beyond_those_A": 2.9, "Voronoi_volume_A3": 10.9}, "over_the_lowest_form_eV": {"r²SCAN": 0.79}}, {"form": "G", "O": {"height_A": 0.0, "neighbours_A": {"Al": [1.82, 1.96, 1.97, 2.0], "Cu": [2.3]}, "next_atom_beyond_those_A": 2.82, "Voronoi_volume_A3": 9.6}, "over_the_lowest_form_eV": {"r²SCAN": 1.48}}, {"form": "H", "O": {"height_A": 0.01, "neighbours_A": {"Al": [1.79, 1.84, 1.92], "Cu": [2.23, 2.25]}, "next_atom_beyond_those_A": 2.93, "Voronoi_volume_A3": 9.7, "Bader_charge_e": -1.77}, "over_the_lowest_form_eV": {"r²SCAN": 1.68}}], "main_hops": [{"hop": 1, "between_forms": ["D", "C"], "atoms_that_move_A": [["O", 1.79]], "O_at_the_top": {"height_A": 0.68, "neighbours_A": {"Al": [1.81, 1.86, 1.87, 2.37]}, "next_atom_beyond_those_A": 3.06, "Voronoi_volume_A3": 11.6}, "top_over_its_two_ends_eV": {"r²SCAN": [0.13, 0.44]}, "top_over_the_lowest_form_eV": {"r²SCAN": 0.65}}, {"hop": 2, "between_forms": ["C", "F"], "atoms_that_move_A": [["O", 1.73]], "O_at_the_top": {"height_A": 0.76, "neighbours_A": {"Al": [1.83, 1.85, 1.9]}, "next_atom_beyond_those_A": 2.43, "Voronoi_volume_A3": 11.2}, "top_over_its_two_ends_eV": {"r²SCAN": [0.65, 0.07]}, "top_over_the_lowest_form_eV": {"r²SCAN": 0.86}}, {"hop": 3, "between_forms": ["F", "D"], "atoms_that_move_A": [["O", 2.05]], "O_at_the_top": {"height_A": 0.79, "neighbours_A": {"Al": [1.75, 1.79, 1.84]}, "next_atom_beyond_those_A": 2.83, "Voronoi_volume_A3": 11.5}, "top_over_its_two_ends_eV": {"r²SCAN": [0.2, 0.47]}, "top_over_the_lowest_form_eV": {"r²SCAN": 0.99}}, {"hop": 4, "between_forms": ["H", "D"], "atoms_that_move_A": [["O", 2.59], ["Al", 0.88]], "O_at_the_top": {"height_A": 0.43, "neighbours_A": {"Al": [1.75, 1.76], "Cu": [2.04]}, "next_atom_beyond_those_A": 2.43, "Voronoi_volume_A3": 11.3}, "top_over_its_two_ends_eV": {"r²SCAN": [0.39, 1.55]}, "top_over_the_lowest_form_eV": {"r²SCAN": 2.07}}, {"hop": 5, "between_forms": ["G", "B"], "atoms_that_move_A": [["O", 3.04]], "O_at_the_top": {"height_A": 1.3, "neighbours_A": {"Al": [1.8, 1.81, 2.27], "Cu": [2.02]}, "next_atom_beyond_those_A": 2.7, "Voronoi_volume_A3": 10.5, "Bader_charge_e": -1.7}, "top_over_its_two_ends_eV": {"r²SCAN": [0.59, 2.06]}, "top_over_the_lowest_form_eV": {"r²SCAN": 2.07}}, {"hop": 6, "between_forms": ["B", "E"], "atoms_that_move_A": [["O", 4.33]], "O_at_the_top": {"height_A": 1.43, "neighbours_A": {"Al": [1.81, 1.81, 2.2, 2.33], "Cu": [2.12]}, "next_atom_beyond_those_A": 2.89, "Voronoi_volume_A3": 9.9}, "top_over_its_two_ends_eV": {"r²SCAN": [2.24, 1.7]}, "top_over_the_lowest_form_eV": {"r²SCAN": 2.25}}, {"hop": 7, "between_forms": ["G", "H"], "atoms_that_move_A": [["O", 2.15]], "O_at_the_top": {"height_A": 0.39, "neighbours_A": {"Al": [1.77, 1.78], "Cu": [1.98]}, "next_atom_beyond_those_A": 2.64, "Voronoi_volume_A3": 11.0, "Bader_charge_e": -1.67}, "top_over_its_two_ends_eV": {"r²SCAN": [0.84, 0.65]}, "top_over_the_lowest_form_eV": {"r²SCAN": 2.33}}], "lowest_route_along_[001]": {"hops_in_a_repeat": 3, "repeat_A": {"[001]": 4.8, "[1-30]": 0.0}, "highest_hop": 3, "migration_barrier_eV": {"r²SCAN": 0.99, "PBEsol": 0.91, "RPBE": 0.75}}, "lowest_route_along_[1-30]": {"hops_in_a_repeat": 5, "repeat_A": {"[001]": 2.4, "[1-30]": 9.49}, "highest_hop": 7, "migration_barrier_eV": {"r²SCAN": 2.33, "PBEsol": 2.18, "RPBE": 1.98}}}], "result": {"in the perfect crystal": {"migration_barrier_eV": {"r²SCAN": 1.36, "PBEsol": 1.18, "RPBE": 1.07}}, "along [001]": {"migration_barrier_eV": {"r²SCAN": 0.99, "PBEsol": 0.91, "RPBE": 0.75}}, "along [1-30]": {"migration_barrier_eV": {"r²SCAN": 2.33, "PBEsol": 2.18, "RPBE": 1.98}}, "segregation_energy_eV_negative_if_bound": {"r²SCAN": -0.18, "PBEsol": -0.17, "RPBE": -0.16}, "easiest_top_over_the_lowest_state_in_the_perfect_crystal_eV": {"r²SCAN": 0.81, "PBEsol": 0.74, "RPBE": 0.59}, "easiest_direction_less_the_perfect_crystal_eV": {"r²SCAN": -0.37, "PBEsol": -0.28, "RPBE": -0.32}, "agreement": "The methods agree on the sign. In r²SCAN, PBEsol and RPBE the migration barrier is lower along the boundary. They span 0.09 eV, or 24% of the largest.", "with_the_segregation_energy_counted": {"about": "That difference plus the segregation energy is the change in the activation energy of the flux that this defect carries, while it's dilute and in equilibrium with the perfect crystal. A strongly bound one soon fills its sites, and then gains less. Another defect may carry more.", "easiest_direction_less_the_perfect_crystal_eV": {"r²SCAN": -0.55, "PBEsol": -0.45, "RPBE": -0.49}, "agreement": "The methods agree on the sign. In r²SCAN, PBEsol and RPBE that flux has a lower activation energy along the boundary. They span 0.10 eV, or 18% of the largest."}, "log10_rates": {"about": "The common logarithm of (kT/h) exp(−E/kT), per second, with that migration barrier as E. The prefactor is assumed, and entropies and correlation are left out, so it may be off by a few powers of ten. It's for a defect that is already there.", "at_100_C": {"easiest direction": {"r²SCAN": -0.5, "PBEsol": 0.6, "RPBE": 2.8, "spread": 3.3}, "perfect crystal": {"r²SCAN": -5.5, "PBEsol": -3.0, "RPBE": -1.6, "spread": 3.9}}, "at_400_C": {"easiest direction": {"r²SCAN": 5.7, "PBEsol": 6.3, "RPBE": 7.5, "spread": 1.8}, "perfect crystal": {"r²SCAN": 3.0, "PBEsol": 4.3, "RPBE": 5.1, "spread": 2.1}}}}, "structures": {"of": "O as an interstitial, at the boundary, relaxed in r²SCAN", "cell_A": [[9.5995, 0.0, 0.0], [-2.3999, 9.4891, 0.0], [0.0, 0.0, 26.7024]], "boundary_at_z_A": 13.35, "symbols": "Al Al Al Al Cu Cu Al Al Cu Cu Cu Cu Al Al Al Al Al Al Cu Cu Al Al Cu Cu Cu Cu Al Al Al Al Al Al Cu Cu Al Al Al Al Cu Cu Al Al Al Al Cu Cu Al Al Al Al Cu Cu Al Al Al Al Cu Cu Al Al Al Al Al Al Cu Cu Al Al Cu Cu Al Al Al Al Cu Cu Al Al Al Al Cu Cu Al Al Al Al Cu Cu Al Al Al Al Cu Cu Al Al Al Al Al Al Al Al Cu Cu Al Al Al Al Cu Cu Al Al Al Al Cu Cu Al Al Al Al Cu Cu Al Al Al Al Cu Cu Al Al Al Al Al Al Cu Cu Al Al Cu Cu Al Al Al Al Cu Cu Al Al Al Al Cu Cu Al Al Al Al Cu Cu Al Al Al Al Cu Cu Al Al Al Al O", "lowest_form_A": [[4.8, 6.38, 0.0], [4.8, 3.39, 0.0], [2.4, 5.23, 0.0], [2.4, 8.3, 0.0], [1.2, 1.06, 0.0], [3.6, 1.06, 0.0], [4.8, 8.8, 1.51], [2.4, 2.55, 1.64], [5.97, 4.74, 1.99], [3.63, 4.74, 1.99], [3.63, 4.74, 24.72], [5.97, 4.74, 24.72], [2.4, 2.55, 25.06], [4.8, 8.8, 25.19], [9.6, 6.38, 0.0], [9.6, 3.39, 0.0], [7.2, 5.23, 0.0], [7.2, 8.3, 0.0], [6.0, 1.06, 0.0], [8.4, 1.06, 0.0], [9.6, 8.8, 1.51], [7.2, 2.55, 1.64], [10.77, 4.74, 1.99], [8.43, 4.74, 1.99], [8.43, 4.74, 24.72], [10.77, 4.74, 24.72], [7.2, 2.55, 25.06], [9.6, 8.8, 25.19], [4.8, 0.73, 2.25], [2.4, 6.94, 2.27], [4.8, 3.11, 3.51], [4.8, 6.3, 3.61], [6.0, 8.56, 3.78], [3.6, 8.55, 3.79], [2.41, 1.3, 4.07], [2.4, 4.5, 4.21], [2.4, 6.93, 5.39], [4.8, 0.59, 5.45], [1.2, 2.83, 5.72], [3.6, 2.82, 5.73], [4.78, 5.06, 5.99], [4.8, 8.28, 6.04], [2.38, 1.2, 7.3], [2.39, 4.41, 7.34], [3.6, 6.65, 7.64], [5.99, 6.63, 7.56], [2.37, 8.89, 7.88], [4.8, 2.48, 7.96], [4.75, 4.89, 9.09], [4.84, 8.24, 9.14], [3.57, 0.9, 9.57], [1.18, 0.89, 9.57], [2.38, 3.17, 9.74], [2.38, 6.37, 9.85], [4.77, 2.49, 11.08], [2.38, 8.75, 11.12], [3.58, 4.76, 11.36], [1.22, 4.73, 11.37], [4.82, 6.85, 11.88], [2.39, 0.71, 11.86], [2.32, 3.11, 13.39], [2.36, 6.09, 13.38], [4.76, 4.16, 13.37], [4.77, 1.18, 13.38], [5.97, 8.47, 13.45], [3.58, 8.43, 13.34], [2.37, 0.67, 14.88], [4.75, 6.94, 15.03], [1.2, 4.76, 15.36], [3.54, 4.74, 15.35], [2.38, 8.76, 15.61], [4.78, 2.54, 15.66], [2.38, 6.37, 16.89], [2.37, 3.19, 16.99], [1.18, 0.93, 17.16], [3.57, 0.92, 17.16], [4.78, 8.19, 17.46], [4.77, 4.99, 17.58], [4.79, 2.55, 18.74], [2.38, 8.89, 18.83], [5.98, 6.66, 19.1], [3.58, 6.66, 19.1], [2.39, 4.41, 19.37], [2.38, 1.2, 19.42], [4.79, 8.29, 20.66], [4.78, 5.08, 20.71], [3.59, 2.83, 20.98], [1.2, 2.83, 20.98], [4.8, 0.6, 21.25], [2.39, 6.94, 21.33], [2.4, 4.5, 22.49], [2.4, 1.3, 22.63], [3.6, 8.56, 22.92], [5.99, 8.56, 22.92], [4.8, 6.3, 23.09], [4.8, 3.12, 23.19], [2.4, 6.95, 24.43], [4.8, 0.73, 24.46], [9.6, 0.73, 2.24], [7.2, 6.94, 2.27], [9.6, 3.11, 3.51], [9.6, 6.3, 3.62], [10.8, 8.56, 3.79], [8.41, 8.56, 3.78], [7.2, 1.3, 4.07], [7.2, 4.49, 4.21], [7.2, 6.93, 5.36], [9.6, 0.61, 5.42], [6.0, 2.82, 5.73], [8.4, 2.84, 5.73], [9.6, 5.08, 6.01], [9.6, 8.28, 6.05], [7.2, 1.19, 7.28], [7.19, 4.4, 7.33], [8.38, 6.67, 7.64], [10.79, 6.65, 7.63], [7.22, 8.93, 7.8], [9.6, 2.56, 7.96], [9.6, 4.99, 9.14], [9.58, 8.16, 9.29], [8.38, 0.99, 9.54], [6.0, 0.88, 9.57], [7.18, 3.18, 9.72], [7.12, 6.21, 9.76], [9.58, 2.55, 11.1], [7.13, 8.91, 11.19], [8.35, 4.78, 11.36], [6.01, 4.64, 11.41], [9.6, 6.94, 11.72], [7.15, 0.79, 11.89], [7.2, 3.12, 13.42], [7.18, 6.09, 13.41], [9.57, 4.35, 13.36], [9.58, 1.21, 13.39], [10.78, 8.44, 13.36], [8.36, 8.43, 13.34], [7.17, 0.7, 14.9], [9.57, 6.95, 15.0], [5.99, 4.75, 15.35], [8.34, 4.75, 15.36], [7.18, 8.76, 15.64], [9.57, 2.56, 15.65], [7.17, 6.37, 16.89], [7.17, 3.19, 16.99], [5.98, 0.92, 17.16], [8.38, 0.94, 17.17], [9.58, 8.18, 17.44], [9.57, 5.0, 17.59], [9.59, 2.56, 18.75], [7.18, 8.89, 18.83], [10.78, 6.66, 19.1], [8.38, 6.66, 19.1], [7.19, 4.41, 19.37], [7.19, 1.2, 19.42], [9.59, 8.29, 20.66], [9.59, 5.08, 20.71], [8.39, 2.83, 20.98], [6.0, 2.83, 20.98], [9.6, 0.6, 21.25], [7.19, 6.94, 21.33], [7.2, 4.5, 22.49], [7.2, 1.31, 22.63], [8.4, 8.56, 22.92], [10.79, 8.56, 22.92], [9.6, 6.3, 23.09], [9.6, 3.12, 23.19], [7.2, 6.95, 24.43], [9.6, 0.73, 24.46], [-3.62, 7.54, 10.53]], "top_of_the_easiest_route_A": [[4.8, 6.38, 0.0], [4.8, 3.39, 0.0], [2.4, 5.23, 0.0], [2.4, 8.3, 0.0], [1.2, 1.06, 0.0], [3.6, 1.06, 0.0], [4.8, 8.8, 1.51], [2.4, 2.55, 1.64], [5.97, 4.74, 1.99], [3.63, 4.74, 1.99], [3.63, 4.74, 24.72], [5.97, 4.74, 24.72], [2.4, 2.55, 25.06], [4.8, 8.8, 25.19], [9.6, 6.38, 0.0], [9.6, 3.39, 0.0], [7.2, 5.23, 0.0], [7.2, 8.3, 0.0], [6.0, 1.06, 0.0], [8.4, 1.06, 0.0], [9.6, 8.8, 1.51], [7.2, 2.55, 1.64], [10.77, 4.74, 1.99], [8.43, 4.74, 1.99], [8.43, 4.74, 24.72], [10.77, 4.74, 24.72], [7.2, 2.55, 25.06], [9.6, 8.8, 25.19], [4.8, 0.74, 2.24], [2.4, 6.95, 2.27], [4.8, 3.12, 3.52], [4.8, 6.32, 3.6], [5.99, 8.58, 3.78], [3.6, 8.58, 3.78], [2.4, 1.32, 4.08], [2.4, 4.51, 4.21], [2.39, 6.95, 5.36], [4.79, 0.61, 5.46], [1.19, 2.85, 5.73], [3.59, 2.85, 5.73], [4.78, 5.1, 5.99], [4.79, 8.33, 6.03], [2.38, 1.22, 7.3], [2.38, 4.44, 7.33], [3.58, 6.7, 7.58], [5.98, 6.7, 7.58], [2.37, 8.93, 7.9], [4.78, 2.57, 7.94], [4.77, 5.04, 9.07], [4.78, 8.25, 9.2], [3.56, 0.95, 9.6], [1.17, 0.95, 9.56], [2.34, 3.22, 9.72], [2.35, 6.46, 9.79], [4.77, 2.73, 10.8], [2.37, 8.79, 11.12], [3.56, 4.9, 11.27], [1.22, 4.75, 11.35], [4.78, 7.03, 11.64], [2.3, 0.6, 11.84], [2.1, 3.1, 13.54], [2.44, 6.06, 13.33], [4.76, 4.13, 13.26], [4.8, 1.03, 13.59], [5.97, 8.38, 13.38], [3.57, 8.38, 13.38], [2.37, 0.65, 14.89], [4.76, 6.89, 15.04], [1.19, 4.73, 15.4], [3.54, 4.67, 15.28], [2.37, 8.67, 15.68], [4.77, 2.52, 15.78], [2.39, 6.29, 16.9], [2.35, 3.16, 17.0], [1.17, 0.9, 17.14], [3.56, 0.87, 17.2], [4.78, 8.14, 17.45], [4.77, 4.95, 17.55], [4.78, 2.52, 18.75], [2.38, 8.85, 18.86], [5.97, 6.62, 19.09], [3.58, 6.61, 19.1], [2.38, 4.38, 19.37], [2.37, 1.17, 19.43], [4.79, 8.26, 20.65], [4.78, 5.05, 20.72], [3.59, 2.8, 20.98], [1.19, 2.81, 20.98], [4.8, 0.57, 21.26], [2.39, 6.92, 21.34], [2.4, 4.48, 22.49], [2.39, 1.29, 22.63], [3.6, 8.55, 22.92], [5.99, 8.55, 22.92], [4.8, 6.29, 23.09], [4.8, 3.11, 23.19], [2.4, 6.94, 24.44], [4.8, 0.72, 24.46], [9.6, 0.74, 2.24], [7.2, 6.95, 2.27], [9.6, 3.12, 3.52], [9.6, 6.31, 3.61], [10.79, 8.58, 3.78], [8.4, 8.58, 3.78], [7.2, 1.32, 4.08], [7.2, 4.51, 4.21], [7.18, 6.96, 5.36], [9.59, 0.61, 5.45], [6.0, 2.85, 5.73], [8.39, 2.85, 5.73], [9.59, 5.09, 5.99], [9.59, 8.32, 6.04], [7.18, 1.22, 7.31], [7.19, 4.44, 7.34], [8.38, 6.69, 7.58], [10.78, 6.68, 7.59], [7.18, 8.92, 7.87], [9.58, 2.58, 7.97], [9.58, 5.02, 9.12], [9.57, 8.21, 9.23], [8.38, 0.97, 9.55], [5.98, 0.97, 9.59], [7.22, 3.23, 9.72], [7.2, 6.41, 9.78], [9.58, 2.56, 11.16], [7.16, 8.75, 11.09], [8.34, 4.76, 11.35], [5.99, 4.88, 11.3], [9.58, 6.97, 11.65], [7.24, 0.61, 11.83], [7.42, 3.12, 13.49], [7.11, 6.07, 13.34], [9.57, 4.68, 13.36], [9.57, 1.11, 13.37], [10.77, 8.41, 13.36], [8.36, 8.38, 13.37], [7.17, 0.64, 14.9], [9.57, 6.96, 15.07], [5.99, 4.67, 15.28], [8.34, 4.73, 15.39], [7.17, 8.72, 15.62], [9.56, 2.52, 15.59], [7.15, 6.33, 16.88], [7.18, 3.16, 17.0], [5.98, 0.87, 17.2], [8.37, 0.9, 17.15], [9.57, 8.16, 17.49], [9.56, 4.96, 17.6], [9.58, 2.52, 18.75], [7.17, 8.86, 18.83], [10.78, 6.62, 19.11], [8.38, 6.63, 19.11], [7.18, 4.39, 19.37], [7.19, 1.17, 19.43], [9.59, 8.26, 20.66], [9.58, 5.05, 20.71], [8.39, 2.81, 20.98], [5.99, 2.81, 20.98], [9.59, 0.57, 21.24], [7.18, 6.92, 21.33], [7.2, 4.48, 22.49], [7.19, 1.29, 22.64], [8.4, 8.55, 22.92], [10.79, 8.55, 22.92], [9.6, 6.29, 23.09], [9.59, 3.11, 23.19], [7.2, 6.94, 24.43], [9.6, 0.72, 24.46], [-4.92, 2.44, 12.56]]}, "run_times": ["search for forms and paths on the learned potential PET-MAD (169 atoms): 5,952 s on 16 vCPUs (Intel Xeon).", "r²SCAN relaxations of forms, paths and saddles in the DFT code, 53 runs (97 to 169 atoms): 153 to 9,363 s each on 8 vCPUs (AMD EPYC, AMD EPYC 9755, Intel Xeon, Intel Xeon 6975P-C, Intel Xeon Platinum 8259CL, Intel Xeon Platinum 8488C).", "search for forms and paths on the learned potential PET-MAD, 16 runs (97 to 169 atoms): 2 to 5,273 s each on 8 vCPUs (AMD EPYC, Intel Xeon).", "r²SCAN single point, with a search for lower electronic states, in the DFT code, 16 runs (168 to 169 atoms): 34 to 45 s each on one H100.", "PBEsol stresses of the perfect crystal, for its lattice, in the DFT code (6 atoms): 51 s on 16 vCPUs (AMD EPYC).", "PBEsol single point, with a search for lower electronic states, in the DFT code, 5 runs (168 to 169 atoms): 21 to 30 s each on one H100.", "RPBE stresses of the perfect crystal, for its lattice, in the DFT code (6 atoms): 49 s on 16 vCPUs (AMD EPYC).", "RPBE single point, with a search for lower electronic states, in the DFT code, 5 runs (168 to 169 atoms): 24 to 29 s each on one H100.", "r²SCAN single point, with a search for lower electronic states, in the DFT code, 3 runs (96 to 97 atoms): 567 to 1,043 s each on 8 vCPUs (AMD EPYC, Intel Xeon).", "PBEsol single point, with a search for lower electronic states, in the DFT code, 3 runs (96 to 97 atoms): 271 to 347 s each on 8 vCPUs (AMD EPYC, Intel Xeon).", "RPBE single point, with a search for lower electronic states, in the DFT code, 3 runs (96 to 97 atoms): 272 to 378 s each on 8 vCPUs (AMD EPYC, Intel Xeon)."]}